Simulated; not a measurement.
{"property": "nucleation of a metal on a surface: a small cluster, flat against heaped", "metal": "Cu", "atoms": 6, "substrate": "monolayer WSe₂", "series": ["Cu clusters on monolayer WSe₂, by the number of atoms", "Clusters of 6 atoms on monolayer WSe₂, by the metal", "Clusters of 6 Cu atoms, by the substrate"], "slab": "It's one free-standing layer. Its cell has 48 atoms.", "method": "Plane-wave PAW DFT, with a dipole correction, a 2×2 k-mesh and 0.03 eV of Gaussian smearing, from which the energies are extrapolated to none. r²SCAN+rVV10 (cutoff 450 eV) chose the structures. PBEsol (420 eV) and rev-vdW-DF2 (420 eV) relaxed those again wherever they give a value, with no wider search. Each of these has its own lattice constant. HSE06+D3(BJ) (420 eV) gives single points on r²SCAN+rVV10's structures. In the DFT code each final energy had a search for lower electronic states with collinear spins, which doesn't try every magnetic order. There is no spin–orbit, zero-point or thermal term, and no vibrations were calculated. The free atom is in each method's lowest state, which needn't be the real atom's.", "search": "The learned potentials PET-MAD-S v1.6.0 and PET-OMat-S v1.0.0 (with D3) and a third one relaxed 510 random, grown and altered starts, and any that split or came within 4.3 Å of its periodic image was dropped. r²SCAN+rVV10 at 450 eV on a 1×1 k-mesh shifted off Γ began to relax 21 of their low structures, and went on with 7, of which 4 had the full settings. A potential also chose some of the relaxations' steps, but every structure here ends on DFT's own forces (at most 0.06 eV/Å, or 0.08 in the other relaxed methods).", "definitions": "A cluster is heaped if an atom sits on top of others, or stands over 1.2 Å above one and clearly further from the slab, so an upright one counts. Any other is called flat, and can be tilted, puckered or even three-dimensional. Either may be a saddle. One under which a bond of the slab has parted counts apart, as reacted. Reactions, alloying and defects weren't searched for. But for their difference, the energies are of the lower of flat and heaped, and a positive binding is a gain.", "known_errors": "This method missed our own marks against measurements. In r²SCAN+rVV10, dimers' binding on metals had a median error of 47% (0.09 eV; always guessing the measured median gives 34%), too strong in 6 of 14, with the right sign in 10 of 11 changes over 0.1 eV. Lone atoms' binding, nearly all on metals, had a median error of 26% (0.53 eV; always guessing the measured median gives 15%), too strong in 21 of 26, with the right sign in 48 of 62 changes over 0.1 eV. Whether the flat cluster of six is the lower gave the observed wetting in 50 of 59 pairs, and wrongly said 'wets' in 9 and 'does not wet' in 0, while guessing that metals alone are wetted gets 50. No nitride, silica or passivated face was among these. A search of twice the effort from another seed, on 25 random pairs of this sort, ended over 0.1 eV lower for 8 of 129 structures and as much higher for 1 (by at most 1.2 eV, or 11% of that one's binding against free atoms). It found 6 forms that the first hadn't, and missed 3. With a denser mesh (and a metal one layer thicker) or a wider sheet, the binding per atom of 12 clusters of four against free atoms moved by at most 0.09 eV (2%). Heaped less flat moved by at most 0.11 eV (10% of its mean size), but for one case whose new search missed the lowest heap, by 2.0 eV.", "energies_eV": {"heaped less flat, for the whole cluster (positive if flat is lower)": {"r²SCAN+rVV10": -0.21, "PBEsol": -0.24, "rev-vdW-DF2": -0.13, "HSE06+D3(BJ)": -0.14}, "binding per atom, against lone adatoms": {"r²SCAN+rVV10": 1.23, "PBEsol": 1.19, "rev-vdW-DF2": 1.22, "HSE06+D3(BJ)": 1.18}, "binding of the last atom, against a lone adatom": {"r²SCAN+rVV10": 2.07, "PBEsol": 2.14, "rev-vdW-DF2": 2.02}, "energy per atom over the bulk metal": {"r²SCAN+rVV10": 1.59, "PBEsol": 1.51, "rev-vdW-DF2": 1.37}, "binding per atom, against free atoms": {"r²SCAN+rVV10": 2.55, "PBEsol": 2.57, "rev-vdW-DF2": 2.23, "HSE06+D3(BJ)": 2.23}, "binding against two clusters, of 4 and 2 atoms": {"r²SCAN+rVV10": 2.63, "PBEsol": 2.61, "rev-vdW-DF2": 2.25, "HSE06+D3(BJ)": 2.4}, "binding against two clusters, of 3 and 3 atoms": {"r²SCAN+rVV10": 3.02, "PBEsol": 2.93, "rev-vdW-DF2": 2.76}}, "agreement_on_the_sign": {"heaped less flat, for the whole cluster (positive if flat is lower)": "all 4 methods agree", "binding per atom, against lone adatoms": "all 4 methods agree"}, "structures_in_r²SCAN+rVV10": {"surface_cell_ang": [[13.2, 0.0], [6.6, 11.43]], "flat": {"shape": "planar", "raised_atoms": 0, "distances_between_neighbours_ang": [2.36, 2.36, 2.36, 2.36, 2.36, 2.36, 2.36, 2.36, 2.36], "each_atom's_nearest_in_the_slab_ang": ["Se 2.53", "Se 2.40", "Se 2.53", "Se 2.52", "Se 2.40", "Se 2.40"], "heights_over_the_clean_slab's_highest_atom_but_H_ang": [2.49, 2.12, 2.49, 2.49, 2.12, 2.12], "largest_move_of_a_slab_atom_but_H_ang": 0.03, "bader_charge_e": 0.37, "atoms'_Hirshfeld_moments_muB": [0.0, 0.0, 0.0, 0.0, 0.0, 0.0], "moment_of_the_cell_muB": 0.0, "highest_filled_and_lowest_empty_level_on_the_mesh_from_the_vacuum_eV": [-4.98, -3.84], "binding_within_the_cluster_lifted_off_and_frozen_eV": 12.25, "binding_of_that_frozen_cluster_to_the_slab_eV": 2.81, "distance_to_its_periodic_image_ang": 8.5, "atoms_from_its_middle_ang": ["Cu 0.00 1.36 0.19", "Cu -2.33 1.34 -0.18", "Cu -1.18 -0.68 0.18", "Cu 1.18 -0.68 0.18", "Cu 2.33 1.34 -0.19", "Cu 0.00 -2.69 -0.18"], "nearest_slab_atoms_ang": ["Se 3.30 1.91 -2.31", "Se 0.00 -3.81 -2.31", "Se -3.30 1.91 -2.31", "Se 1.66 -0.96 -2.28", "Se -1.66 -0.96 -2.28", "Se 0.00 1.92 -2.28"]}, "heaped": {"shape": "three-dimensional", "raised_atoms": 1, "distances_between_neighbours_ang": [2.33, 2.34, 2.34, 2.34, 2.34, 2.4, 2.41, 2.42, 2.44, 2.5], "each_atom's_nearest_in_the_slab_ang": ["Se 2.59, Se 2.76", "Se 3.26", "Se 2.42", "Se 2.39", "Se 2.42", "Se 2.59, Se 2.73"], "heights_over_the_clean_slab's_highest_atom_but_H_ang": [2.05, 3.21, 2.19, 2.2, 2.17, 2.03], "largest_move_of_a_slab_atom_but_H_ang": 0.05, "bader_charge_e": 0.43, "atoms'_Hirshfeld_moments_muB": [0.0, 0.0, 0.0, 0.0, 0.0, 0.0], "moment_of_the_cell_muB": 0.0, "highest_filled_and_lowest_empty_level_on_the_mesh_from_the_vacuum_eV": [-4.84, -3.86], "binding_within_the_cluster_lifted_off_and_frozen_eV": 12.25, "binding_of_that_frozen_cluster_to_the_slab_eV": 3.02, "distance_to_its_periodic_image_ang": 9.3, "atoms_from_its_middle_ang": ["Cu 1.65 1.26 -0.26", "Cu 0.06 0.00 0.90", "Cu -0.68 1.97 -0.12", "Cu -2.04 -0.01 -0.11", "Cu -0.65 -1.97 -0.14", "Cu 1.65 -1.24 -0.28"], "nearest_slab_atoms_ang": ["Se -2.92 -0.02 -2.32", "Se -1.25 2.85 -2.30", "Se -1.27 -2.85 -2.31", "Se 2.03 2.81 -2.29", "Se 2.04 -2.84 -2.28", "Se 0.36 -0.01 -2.34", "Se 3.68 -0.01 -2.31"]}}, "states_in_HSE06+D3(BJ)": {"flat": {"moment_of_the_cell_muB": 0.0, "highest_filled_and_lowest_empty_level_on_the_mesh_from_the_vacuum_eV": [-5.04, -3.57]}, "heaped": {"moment_of_the_cell_muB": 0.0, "highest_filled_and_lowest_empty_level_on_the_mesh_from_the_vacuum_eV": [-4.87, -3.6]}, "clean slab": {"band_edges_from_the_vacuum_on_a_3x3_mesh_through_Gamma_eV": [-5.48, -3.44]}, "D3's_part_of_heaped_less_flat_which_can_jump_with_coordination_eV": -0.01}, "lone_adatom": {"binding_against_the_free_atom_eV": {"r²SCAN+rVV10": 1.32, "PBEsol": 1.38, "rev-vdW-DF2": 1.01, "HSE06+D3(BJ)": 1.05}, "in_r²SCAN+rVV10": {"each_atom's_nearest_in_the_slab_ang": ["Se 2.36, Se 2.36, Se 2.36"], "heights_over_the_clean_slab's_highest_atom_but_H_ang": [1.33], "largest_move_of_a_slab_atom_but_H_ang": 0.09, "bader_charge_e": 0.23, "atoms'_Hirshfeld_moments_muB": [0.4], "moment_of_the_cell_muB": 1.0, "highest_filled_and_lowest_empty_level_on_the_mesh_from_the_vacuum_eV": [-4.15, -3.65]}}, "free_atom's_unpaired_electrons": {"r²SCAN+rVV10": 1.0, "PBEsol": 1.0, "rev-vdW-DF2": 1.0, "HSE06+D3(BJ)": 1.0}, "bulk_metal_cohesive_energy_eV": {"r²SCAN+rVV10": 4.14, "PBEsol": 4.08, "rev-vdW-DF2": 3.6}, "clean_slab_in_r²SCAN+rVV10": {"band_edges_from_the_vacuum_on_a_3x3_mesh_through_Gamma_eV": [-5.35, -3.64]}, "other_runs": "Those of the lone adatom, the clean slab and the other references are in this pair's record of two atoms, and each smaller cluster's in its own.", "run_times": ["relaxations with a learned potential, and not DFT, 5 runs (54 atoms): 2 to 26 s each on one shared H100.", "search for a cluster's structures on the learned potential PET-MAD-S v1.6.0 (54 atoms): 316 s on 8 vCPUs (AMD EPYC).", "search for a cluster's structures on the learned potential PET-OMat-S v1.0.0 (54 atoms): 257 s on 8 vCPUs (AMD EPYC).", "r²SCAN+rVV10 points of a first look at a cluster, in the DFT code, 9 runs (54 atoms): 83 to 129 s each on 8 vCPUs (AMD EPYC).", "r²SCAN+rVV10 points of a first look at a cluster (first steps chosen on PET-MAD-S v1.6.0, corrected to them), in the DFT code, 8 runs (54 atoms): 82 to 172 s each on 8 vCPUs (AMD EPYC, Intel Xeon).", "r²SCAN+rVV10 points of a first look at a cluster (first steps chosen on PET-OMat-S v1.0.0, corrected to them), in the DFT code, 4 runs (54 atoms): 102 to 122 s each on 8 vCPUs (AMD EPYC).", "r²SCAN+rVV10 points that relax a cluster, in the DFT code, 3 runs (54 atoms): 50 to 58 s each on 8 vCPUs (AMD EPYC).", "r²SCAN+rVV10 points that relax a cluster (first steps chosen on PET-MAD-S v1.6.0, corrected to them), in the DFT code, 2 runs (54 atoms): 40 to 72 s each on 8 vCPUs (AMD EPYC).", "r²SCAN+rVV10 points that relax a cluster, with the search for lower states (first steps chosen on PET-MAD-S v1.6.0, corrected to them), in the DFT code, 2 runs (54 atoms): 328 to 391 s each on 16 vCPUs (AMD EPYC).", "r²SCAN+rVV10 points that relax a cluster, with the search for lower states, in the DFT code, 2 runs (54 atoms): 298 to 330 s each on 16 vCPUs (AMD EPYC).", "PBEsol points that relax a cluster, with the search for lower states (first steps chosen on PET-MAD-S v1.6.0, corrected to them), in the DFT code (54 atoms): 90 s on 16 vCPUs (AMD EPYC).", "rev-vdW-DF2 points that relax a cluster, with the search for lower states (first steps chosen on PET-MAD-S v1.6.0, corrected to them), in the DFT code (54 atoms): 116 s on 16 vCPUs (AMD EPYC).", "HSE06+D3(BJ) single point of a cluster on its slab, with the search for lower states, in the DFT code, 2 runs (54 atoms): 44 to 49 s each on one H200.", "r²SCAN+rVV10 single points of a cluster lifted off its slab, with the search for lower states, in the DFT code, 2 runs (6 atoms): 45 to 49 s each on 8 vCPUs (AMD EPYC).", "PBEsol points that relax a cluster, with the search for lower states, in the DFT code (54 atoms): 124 s on 16 vCPUs (AMD EPYC).", "rev-vdW-DF2 points that relax a cluster, with the search for lower states, in the DFT code (54 atoms): 190 s on 16 vCPUs (AMD EPYC)."]}